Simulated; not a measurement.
{"film": "amorphous In–Mg oxide (In:Mg = 5:1)", "defect": "an oxygen vacancy", "series": "Oxygen vacancies in amorphous In–Mg oxide (In:Mg = 5:1), from site to site", "method": "Plane-wave PAW DFT in our DFT code, at the one k-point (¼, ¼, ¼) and at the film's own fixed lattice. r²SCAN found the structures, with the middle of a smooth cutoff at 330 eV in the searches and then at 540 eV. HSE06, DD-PBE0 and HISS are single points at those structures, at 510 eV. DD-PBE0 has 1/ε∞ = 0.254 of exact exchange, by the film's calculated ε∞, and HISS is a double range-separated hybrid. An even number of electrons was relaxed without spin, and then tested for a lower magnetic state in r²SCAN, but in the hybrids only at saddles with a narrow gap. \"HSE06, relaxed\" is no single point, but has each structure converged again in HSE06. At each charge DFT relaxed starting structures about the site, and for a full shell that stayed there a learned potential proposed more. The lowest form at the site was taken, which needn't be the lowest in the cell. Where hops were searched, it then settled, step by step, into any lower minimum that it reaches with its electrons kept, either over less than 0.2 eV or, if that minimum is no hop away, by a way no higher than its lowest hop. Values are for the settled form unless they say otherwise. A vacancy lies at that O site of the perfect film which is left over when all O are matched to those by the least movement, so it can move while trapped electrons stay on some of the same metals. An ionised one often settles at another site, and its main level then includes that move. Annealing, which wasn't done, would let an ionised one find lower sites and the glass close up further about it, and so raise its levels. Where no other start held two electrons, some moved metals or an O by 1 to 3 Å to make room for them, and how fast such a form arises is unknown. A hop moves an O or H by over 1.5 Å to another site, or changes what an H is bonded to. It keeps any trapped electrons at every minimum and saddle on its way, and in r²SCAN has a barrier back of at least 0.15 eV. Its barrier is r²SCAN's highest saddle over the start, with no zero-point energy or correction for images. Where it has several, those within 0.1 eV of that one were tested too, and some lower ones, as where its prefactor is large. Its rate adds the waiting time over any of them that lengthens the wait by a quarter or more in some method. An untested one may still be the slowest. A rate is along that one way, and counts no time in any minimum but the start. A hop's end may fall further. A single hop may be undone, so these aren't the activation energies of diffusion. Climbing-image nudged elastic bands (NEBs) ran towards the likeliest neighbouring minima. A saddle was sought at each hump, and any that converged was relaxed down both sides, until saddles, or NEBs with no hump, joined the two ends, or a few rounds had run. The lowest hops found are given, with each sort of end in turn. Rates are from harmonic transition-state theory with quantum modes and no thermal expansion, times Skodje and Truhlar's tunnelling factor for a parabolic barrier. A prefactor is one saddle's rate divided by exp(−barrier/kT), so it includes the zero-point energy, which the barrier leaves out. Every method's rate has r²SCAN's prefactor, in which any other mode within 15 cm⁻¹ of zero counts as 15. The modes are the whole cell's, at the lower cutoff. Structures and charges are r²SCAN's. A metal counts as bonded to O and to H within 2.65 and 2.45 Å for In and 2.65 and 2.45 Å for Mg. A bond to O is broken or made if it passes that by 0.15 Å on both sides. Coordinates are in Å from the O, the vacant site, the H or the middle of two H.", "film's_making": "The film is modelled by 6 cubic and periodic cells of 145 atoms, with no surface and no hydrogen of their own. They're fully oxidised (In at +3, Mg at +2), so no cation dopes them, and they have no carriers. A learned potential cooled each from a melt, at 30 K/ps from 1,900 to 700 K, at no pressure. Its cations began mixed at random, and cells so small can't show whether they would separate. 2 more of this film's cells were dropped for beginning to crystallise. r²SCAN relaxed the cells to zero pressure, though a cube keeps a shear stress, mostly of 1 to 2 GPa, and aged them: it put a vacancy (neutral, and +2) or a proton at each O, or a hydride beside each metal atom, relaxed, undid that and relaxed again, and kept forms that were over 0.04 eV lower with no O–O or metal–metal bond. A wider search can still find lower ones. A sputtered or ALD film isn't made so, and its structure may differ.", "known_errors": "A random sample of defects was repeated, across some tens of amorphous oxides of In or Sn with various other cations. At the same structures, 55 r²SCAN barriers differed in VASP by 0.04 eV (root mean square; 5% of their mean). Against the RPA at the same structures, 227 barriers differed by 14% of their mean in r²SCAN, 8% in HSE06, 7% in DD-PBE0 and 18% in HISS (root mean squares). On average r²SCAN's were 7% lower, and HISS's 7% higher. The following tests are of the same methods in amorphous In–Ga–Zn oxides, and not in this film. At 34 sites r²SCAN's search was repeated with twice the effort and another seed. Of their 50 lowest barriers, 37 stayed within 0.05 eV. The rest moved by a median of 24%, and three several-fold, mostly as the defect began in another form. At the full cutoff and with opposite finite differences, 12 hops' r²SCAN prefactors moved by 0.08 of a decade (root mean square; 20%), but the harmonic approximation itself wasn't tested. Converged again in cells eight times as large, in r²SCAN at the lower cutoff, 61 barriers moved by 0.10 eV (root mean square; 12% of their mean), and most where the defect rearranges the film widely. Nine more had saddles whose filled level lay over r²SCAN's conduction edge or within 0.3 eV of it, and at least four of those ionised. Even with their electrons kept at the defect, the nine fell by 25% on average (17% in HSE06 at those structures), and two by over 75%. ", "lab_check": "Nothing that this method gives for defects in this film has been checked against measurements. Against six measured amorphous oxides with Sn or Mg, HSE06's gaps were on average 31% too narrow, and HISS's and DD-PBE0's 12 and 15% off (root mean squares). What follows is of the same method in oxides of In, Ga and Zn alone. We found no measured barrier or rate that is known to be this defect's, so these values are unchecked. Models of films' anneals and transistors' drift that were built on like calculations have missed their tests against measurements.", "cell": {"atoms": "In50 Mg10 O85", "side_Å": 12.37, "film's_density_g/cm³": 6.47}, "site": "cell 2, site 135 (In2Mg), an O that was chosen at random, apart from its cell's others", "charges": [{"charge": "+2", "start": {"vacant_O_site_in_the_perfect_film,_which_isn't_the_chosen_one": {"its_metals_(and_how_many_O_each_has)": "In at 2.14 Å (5 O), In at 2.18 Å (5 O), In at 2.19 Å (6 O), In at 2.27 Å (6 O)", "Bader_charge_e": -1.29, "electron's_potential_energy_over_the_mean_at_O_eV": 0.18}}, "search": "20 relaxations at neighbouring places, 33 NEBs and 36 saddles", "hops": [{"hop": "the vacancy moves", "saddles_on_the_way": 5, "at_the_highest": "a rearrangement on the way", "film's_change": {"furthest_move": "O by 1.65 Å", "move_over_0.5_Å": "3 O and 1 Mg", "bonds_broken": "6 In–O and 2 Mg–O", "bonds_made": "5 In–O"}, "saddle": {"its_unstable_mode_moves_most": "O", "moving_O's_metals": "In at 2.08 Å (5 O), Mg at 2.16 Å (5 O), In at 2.36 Å (6 O)", "atoms_within_3.5_Å_of_the_moving_O_xyz": "O 0.00 0.00 0.00; In -1.24 -1.54 0.65; Mg -0.19 2.03 0.71; In 0.88 -1.27 -1.78; In -0.43 1.33 -2.39; O 0.61 2.58 -1.05; In 2.49 -0.46 1.39; O 1.89 1.56 1.56; O 0.20 -2.90 -0.41; O 2.57 -1.35 -0.53; O -2.75 -0.15 1.40; O -0.86 -0.77 -2.90; O -2.73 -1.75 -0.84; O 1.59 0.64 -2.89; O -2.05 2.75 0.37", "imaginary_wavenumber_cm⁻¹": 68}, "end": {"metals_about_the_emptied_site": "In3Mg"}, "end_over_the_start_eV": {"r²SCAN": 0.67, "HSE06": 0.62, "DD-PBE0": 0.62, "HISS": 0.64, "HSE06, relaxed": 0.59}, "barrier_eV": {"r²SCAN": 0.84, "HSE06": 0.8, "DD-PBE0": 0.8, "HISS": 0.84}, "barrier's_range_across_methods": {"eV": 0.04, "percent_of_their_mean": 5}, "zero-point_change_eV": 0.01, "rates": {"100 °C": {"prefactor_THz": 18.0, "log10_of_the_rate_per_second": {"r²SCAN": 2.0, "HSE06": 2.5, "DD-PBE0": 2.5, "HISS": 2.0}, "range_in_decades": 0.6}, "250 °C": {"prefactor_THz": 21.0, "log10_of_the_rate_per_second": {"r²SCAN": 5.3, "HSE06": 5.7, "DD-PBE0": 5.6, "HISS": 5.3}, "range_in_decades": 0.4}, "400 °C": {"prefactor_THz": 22.0, "log10_of_the_rate_per_second": {"r²SCAN": 7.1, "HSE06": 7.4, "DD-PBE0": 7.4, "HISS": 7.1}, "range_in_decades": 0.3}}, "notes": ["At the saddle, a run in relaxed HSE06 failed."]}, {"hop": "the vacancy moves", "saddles_on_the_way": 1, "film's_change": {"furthest_move": "O by 1.73 Å", "move_over_0.5_Å": "2 O and 1 Mg", "bonds_broken": "1 In–O and 1 Mg–O", "bonds_made": "1 In–O and 1 Mg–O"}, "saddle": {"its_unstable_mode_moves_most": "O", "moving_O's_metals": "In at 1.97 Å (5 O), In at 2.04 Å (6 O)", "atoms_within_3.5_Å_of_the_moving_O_xyz": "O 0.00 0.00 0.00; In 0.78 0.07 -1.81; In 0.37 -0.56 1.93; O -0.78 2.07 -1.95; In -0.79 2.89 -0.07; O -1.66 -0.21 2.51; O 2.48 -1.15 1.71; O -0.60 -0.90 -3.08; O 1.23 1.05 2.93; O -3.27 -0.86 -0.44; O 0.27 -2.77 1.99; O 3.32 0.97 0.22; In 0.30 -3.47 0.08", "imaginary_wavenumber_cm⁻¹": 120}, "end": {"metals_about_the_emptied_site": "In3"}, "end_over_the_start_eV": {"r²SCAN": 0.78, "HSE06": 0.89, "DD-PBE0": 0.9, "HISS": 1.08, "HSE06, relaxed": 0.89}, "barrier_eV": {"r²SCAN": 0.93, "HSE06": 1.0, "DD-PBE0": 1.0, "HISS": 1.13, "HSE06, relaxed": 0.99}, "barrier's_range_across_methods": {"eV": 0.2, "percent_of_their_mean": 19}, "zero-point_change_eV": -0.03, "rates": {"100 °C": {"prefactor_THz": 9.2, "log10_of_the_rate_per_second": {"r²SCAN": 0.4, "HSE06": -0.5, "DD-PBE0": -0.5, "HISS": -2.3, "HSE06, relaxed": -0.4}, "range_in_decades": 2.6}, "250 °C": {"prefactor_THz": 8.7, "log10_of_the_rate_per_second": {"r²SCAN": 4.0, "HSE06": 3.3, "DD-PBE0": 3.3, "HISS": 2.1, "HSE06, relaxed": 3.4}, "range_in_decades": 1.9}, "400 °C": {"prefactor_THz": 8.5, "log10_of_the_rate_per_second": {"r²SCAN": 6.0, "HSE06": 5.5, "DD-PBE0": 5.4, "HISS": 4.5, "HSE06, relaxed": 5.5}, "range_in_decades": 1.5}}, "notes": ["In HISS there is little or no barrier back, so the end wouldn't last."]}, {"hop": "the vacancy moves", "saddles_on_the_way": 5, "film's_change": {"furthest_move": "O by 2.87 Å", "move_over_0.5_Å": "7 O, 1 Mg and 2 In", "bonds_broken": "12 In–O and 1 Mg–O", "bonds_made": "9 In–O and 1 Mg–O"}, "saddle": {"its_unstable_mode_moves_most": "Mg", "moving_O's_metals": "In at 2.10 Å (5 O), In at 2.15 Å (6 O), In at 2.32 Å (6 O), Mg at 2.58 Å (6 O)", "atoms_within_3.5_Å_of_the_moving_O_xyz": "O 0.00 0.00 0.00; In 0.47 -0.15 2.04; In 1.85 -0.05 -1.09; In -1.79 1.43 0.36; Mg -1.45 -1.03 -1.86; O 0.35 -0.48 -2.72; O -0.84 1.49 2.25; O -2.14 0.90 -1.63; O 1.22 2.20 -1.68; O 2.96 0.74 0.64; O -2.47 -1.94 -0.46; In -0.55 1.65 -2.70; O 1.80 -1.86 1.92; O -1.16 -1.06 2.96; O 2.41 -2.10 -1.26", "imaginary_wavenumber_cm⁻¹": 90}, "end": {"metals_about_the_emptied_site": "In4"}, "end_over_the_start_eV": {"r²SCAN": 0.66, "HSE06": 0.67, "DD-PBE0": 0.68, "HISS": 0.85, "HSE06, relaxed": 0.65}, "barrier_eV": {"r²SCAN": 1.1, "HSE06": 1.12, "DD-PBE0": 1.13, "HISS": 1.3, "HSE06, relaxed": 1.11}, "barrier's_range_across_methods": {"eV": 0.19, "percent_of_their_mean": 17}, "zero-point_change_eV": 0.0, "rates": {"100 °C": {"prefactor_THz": 31.0, "log10_of_the_rate_per_second": {"r²SCAN": -1.4, "HSE06": -1.7, "DD-PBE0": -1.8, "HISS": -4.0, "HSE06, relaxed": -1.5}, "range_in_decades": 2.6}, "250 °C": {"prefactor_THz": 34.0, "log10_of_the_rate_per_second": {"r²SCAN": 2.9, "HSE06": 2.7, "DD-PBE0": 2.6, "HISS": 1.0, "HSE06, relaxed": 2.8}, "range_in_decades": 1.9}, "400 °C": {"prefactor_THz": 35.0, "log10_of_the_rate_per_second": {"r²SCAN": 5.3, "HSE06": 5.1, "DD-PBE0": 5.1, "HISS": 3.8, "HSE06, relaxed": 5.2}, "range_in_decades": 1.4}}}]}], "note_on_the_runs": "A run of rough relaxations has up to four, with the time of all and the steps of the longest.", "run_times": ["rough r²SCAN relaxations of a search, in our DFT code, 7 runs (144 atoms): 190 to 788 s each on 4 vCPUs (AMD EPYC, Intel Xeon).", "rough r²SCAN bands, with their saddles and descents, in our DFT code, 33 runs (144 atoms): 165 to 5,067 s each on 4 vCPUs (AMD EPYC, Intel Xeon).", "r²SCAN saddle search and single point, in our DFT code, 3 runs (144 atoms): 152 to 570 s each on 8 vCPUs (AMD EPYC, Intel Xeon).", "single points in HSE06, DD-PBE0, HISS, with the search for lower states, in our DFT code, 6 runs (144 atoms): 35 to 47 s each on one H100.", "r²SCAN relaxation and single point, in our DFT code, 3 runs (144 atoms): 126 to 481 s each on 8 vCPUs (AMD EPYC, Intel Xeon).", "HSE06 relaxation and single point, in our DFT code, 3 runs (144 atoms): 19 to 29 s each on one H100.", "the whole cell's rough r²SCAN force constants, by finite differences, in our DFT code, 4 runs (144 atoms): 136 to 157 s each on one H100.", "HSE06 saddle search and single point, in our DFT code, 2 runs (144 atoms): 26 s each on one H100."]}